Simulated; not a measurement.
{"subject": "Segregation of Pt to the Σ3 (111)[1-10] symmetric tilt boundary of Mo (bcc)", "series": ["Guests at the Σ3 (111)[1-10] symmetric tilt boundary of Mo (bcc), in which the guest changes", "Pt at the grain boundaries of Mo (bcc), in which the boundary changes", "Pt at the Σ3 (111)[1-10] symmetric tilt boundary of bcc metals, in which the host changes"], "method": "Plane-wave PAW r²SCAN, at a cutoff of 570 eV, with no spin–orbit coupling, zero-point energy or entropy. The periodic cell has 120 sites and one guest for every 0.69 nm² of the boundary, 8.9 Å from its images. Its size is fixed, and its second boundary, whose atoms are held, is 13.9 Å away. The learned potential PET-MAD proposed forms at the boundary from 24 starts. r²SCAN relaxed 6 of those forms, mostly the likeliest to be lowest. The perfect crystal, in a cell of 128 sites, was searched likewise. The starts had the guest both on sites and in holes, and an atom that it replaces goes to the perfect crystal. The boundary has more symmetry than the whole cell, so some of the forms that were relaxed may be near copies. Only the lowest of any that match is listed. A guest beside a vacancy wasn't tried, and a large one may lie lower there. Relaxations ran to 0.015 eV/Å, looser than the program's default, on 6 k-points with a Gaussian smearing of 0.25 eV. Each energy is a single point on 30 k-points, at a smearing of 0.15 eV, with a search for lower electronic states, extrapolated to no smearing. In those the program solves a few k-points and interpolates to the rest, which isn't its default, and the search's trials take a coarser mesh. The other cells' meshes are about as dense. The other methods are such single points on r²SCAN's lowest structures, scaled to their own volume of Mo: PBEsol (330 eV, lengths × 0.9932) and RPBE (330 eV, lengths × 1.008). Neighbours are an element's atoms up to 1.25 times as far as its nearest. A segregation energy is a form's energy less that of the guest's lowest form in the perfect crystal, so a negative one means that the boundary binds it. Whether the guest would dissolve or precipitate isn't tested.", "known_errors": "In our tests on 14 cases in metals, twice the area moved the lowest segregation energy by 0.04 eV on average (6% of the mean size, and at most 0.20 eV), and the change in the work of separation by 0.05 eV on average (5% of the mean size, and at most 0.39 eV). Harder searches on other potentials found a form over 0.05 eV lower, in the bulk or at the boundary, in none of 40 random cases, and on the faces in 1 of 40.", "lab_check": "This sort missed its lab check, of segregation energies in metals. Differences between guests' enthalpies in one metal were off by 0.43 eV, or 139% of their measured size. The median of three of our higher-energy boundaries stood for a polycrystal. Ours is the lowest site's energy at 0 K, while a measurement is made hot, and averages over many sites.", "clean_boundary": {"method": "r²SCAN", "crystal": "bcc", "sigma": 3, "disorientation_deg": 60.0, "energy_J_m2": 2.026, "excess_volume_A": 0.26, "work_of_separation_J_m2": 4.41, "roomiest_hole_radius_A": 2.1, "roomiest_hole_radius_in_the_bulk_A": 1.76, "repeat_in_coincidence_cells": 1, "found_by": "A search of 2,861 trials on interatomic potentials, ranked by the learned PET-MAD, varied the grains' slide, the boundary's number of atoms and its repeat, at the crystal's composition. r²SCAN relaxed the lowest candidates, and this is the lowest of those that ended soundly, or the simplest that ties with it. Another form lies within 3% of its energy."}, "in_the_perfect_crystal": [{"form": "in place of Mo", "r²SCAN": {"site_without_the_guest": {"neighbours": "14 Mo at a mean 2.91 Å", "Voronoi_volume_A3": 15.6}, "guest_to_neighbours_A": {"Mo": [2.78, 2.78, 2.78, 2.78, 2.78, 2.78, 2.78, 2.79, 3.1, 3.1, 3.1, 3.1, 3.1, 3.1]}, "guest_Voronoi_volume_A3": 16.1, "largest_move_of_the_host_A": 0.06, "guest_Bader_charge_e": -1.36}}], "at_the_boundary": [{"form": "in place of Mo, on the plane (the roomiest site)", "r²SCAN": {"site_without_the_guest": {"neighbours": "14 Mo at a mean 3.00 Å", "Voronoi_volume_A3": 18.1}, "guest_to_neighbours_A": {"Mo": [2.8, 2.81, 2.86, 2.86, 2.86, 2.88, 2.94, 2.96, 3.11, 3.12, 3.18, 3.2, 3.25, 3.25]}, "guest_Voronoi_volume_A3": 18.3, "largest_move_of_the_host_A": 0.07, "guest_Bader_charge_e": -1.25, "segregation_energy_eV": -1.47}}, {"form": "in place of Mo, 1.2 Å from the plane (the tightest site)", "r²SCAN": {"site_without_the_guest": {"neighbours": "10 Mo at a mean 2.77 Å", "Voronoi_volume_A3": 15.4}, "guest_to_neighbours_A": {"Mo": [2.51, 2.55, 2.66, 2.67, 2.67, 2.86, 2.91, 2.92, 2.93, 2.94, 3.0]}, "guest_Voronoi_volume_A3": 15.5, "largest_move_of_the_host_A": 0.13, "guest_Bader_charge_e": -1.52, "segregation_energy_eV": -1.42}}, {"form": "in place of Mo, 1.9 Å from the plane", "r²SCAN": {"site_without_the_guest": {"neighbours": "13 Mo at a mean 2.94 Å", "Voronoi_volume_A3": 17.0}, "guest_off_that_site_A": 0.34, "guest_to_neighbours_A": {"Mo": [2.63, 2.65, 2.66, 2.86, 2.88, 2.9, 2.93, 2.97, 3.03, 3.08]}, "guest_Voronoi_volume_A3": 17.4, "largest_move_of_the_host_A": 0.1, "guest_Bader_charge_e": -1.16, "segregation_energy_eV": -0.7}}, {"form": "interstitial, on the plane", "r²SCAN": {"nearest_site_of_the_clean_cell_A": 1.92, "guest_to_neighbours_A": {"Mo": [2.39, 2.39, 2.69, 2.7, 2.7, 2.82, 2.82, 2.85, 2.87, 2.92, 2.93]}, "guest_Voronoi_volume_A3": 14.4, "largest_move_of_the_host_A": 0.48, "guest_Bader_charge_e": -1.42, "segregation_energy_eV": -0.21}}], "lowest_form": {"segregation_energy_eV": {"r²SCAN": -1.47, "PBEsol": -1.34, "RPBE": -1.33}, "agreement": "The methods agree on the sign. In r²SCAN, PBEsol and RPBE the boundary binds the guest. They span 0.14 eV, or 10% of the largest."}, "cohesion": {"method": "The cell is parted at the weakest cut that was found for the clean boundary (others may be as weak) by 13 Å of vacuum, with a dipole correction, and relaxed. The change in the work of separation is the guest's energy on the faces less that in its lowest form at the boundary (Rice and Wang's measure), so a positive one strengthens it and a negative one embrittles it. This is ideal brittle parting, with no plasticity, and it matters only as far as the guest gathers there. r²SCAN relaxed 3 of the potential's forms on the faces.", "lab_check": "This sort passed its lab check, of the sign of a guest's effect on cohesion in metals. Most of those measurements are loose, and the size of the change is unchecked.", "with_the_guest_in_its_lowest_form_on_or_just_under_either_face": {"form": "added, 0.9 Å beyond the outermost plane of a face", "r²SCAN": {"guest_to_neighbours_A": {"Mo": [2.53, 2.75, 2.75, 2.75, 3.02, 3.02, 3.02]}, "largest_move_of_the_host_A": 0.2, "guest_Bader_charge_e": -1.08, "change_in_work_function_eV": 0.3, "segregation_energy_eV": -1.36}, "change_in_work_of_separation_eV_per_guest": {"r²SCAN": 0.11, "PBEsol": 0.11, "RPBE": -0.07}, "at_this_coverage": {"r²SCAN": {"J_m2": 0.03, "percent_of_the_clean_work": 0.6}}, "agreement": "The methods disagree on the sign. In RPBE it lowers the work of separation of the boundary. In r²SCAN and PBEsol it raises the work of separation of the boundary. They span 0.18 eV, or 164% of the largest."}, "with_the_guest_left_where_that_cut_finds_it": {"form": "in place of Mo, in the outermost plane of a face", "r²SCAN": {"site_without_the_guest": {"neighbours": "7 Mo at a mean 2.75 Å"}, "guest_to_neighbours_A": {"Mo": [2.55, 2.72, 2.72, 2.72, 2.97, 2.97, 2.97]}, "largest_move_of_the_host_A": 0.09, "guest_Bader_charge_e": -1.09, "change_in_work_function_eV": 0.14, "segregation_energy_eV": -1.35}, "change_in_work_of_separation_eV_per_guest": {"r²SCAN": 0.12, "PBEsol": 0.07, "RPBE": -0.04}, "at_this_coverage": {"r²SCAN": {"J_m2": 0.03, "percent_of_the_clean_work": 0.6}}, "agreement": "In r²SCAN and PBEsol it raises the work of this parting, which isn't the easiest. In RPBE the value is within 0.05 eV of zero. They span 0.16 eV, or 133% of the largest."}}, "structure": {"about": "The lowest form at the boundary, relaxed in r²SCAN, in Å, from the guest outwards. The boundary is normal to z.", "cell": [[8.912, 0.0, 0.0], [4.456, 7.718, 0.0], [0.0, 0.0, 27.811]], "atoms": "Pt 0.00 0.00 0.00; Mo -0.05 -2.51 -1.25; Mo -2.21 1.20 1.25; Mo -0.05 0.10 -2.86; Mo 2.28 1.19 1.23; Mo 0.04 -0.11 2.86; Mo 2.20 1.39 -1.23; Mo -2.29 1.39 -1.21; Mo 0.04 -2.70 1.21; Mo 0.04 2.46 1.90; Mo 2.17 -1.19 -1.90; Mo -2.26 -1.19 -1.89; Mo -2.18 -1.38 1.89; Mo 2.26 -1.38 1.88; Mo -0.05 2.65 -1.88; Mo 2.23 3.85 0.01; Mo 4.45 0.01 0.00; Mo -0.05 -2.48 -3.79; Mo -2.19 1.18 3.79; Mo 2.27 1.18 3.79; Mo 2.18 1.39 -3.79; Mo -2.28 1.39 -3.78; Mo 0.04 -2.68 3.78; Mo -2.18 3.76 2.85; Mo 2.19 -3.76 -2.85; Mo 2.26 3.75 2.85; Mo -2.29 -3.75 -2.85; Mo 4.41 0.10 -2.85; Mo -4.42 -0.12 2.85; Mo 0.04 2.45 4.67; Mo 2.17 -1.18 -4.67; Mo -4.51 -2.47 -1.21; Mo -4.41 -2.69 1.21; Mo -2.27 -1.18 -4.67; Mo -2.18 -1.40 4.67; Mo 2.26 -1.40 4.67; Mo -0.05 2.67 -4.67; Mo 4.49 2.48 1.92; Mo 4.41 2.66 -1.92; Mo -0.05 0.11 -5.59; Mo 0.04 -0.11 5.59; Mo -4.51 -2.47 -3.77; Mo -4.42 -2.68 3.77; Mo 4.50 2.46 4.67; Mo -0.05 -2.46 -6.50; Mo -2.18 1.17 6.50; Mo 4.40 2.68 -4.67; Mo 2.28 1.17 6.50; Mo 2.18 1.40 -6.50; Mo -2.28 1.40 -6.50; Mo 0.05 -2.70 6.50; Mo 2.18 -3.75 -5.58; Mo -2.18 3.75 5.58; Mo 2.27 3.75 5.58; Mo -2.28 -3.75 -5.58; Mo 4.40 0.11 -5.58; Mo -4.41 -0.12 5.58; Mo 6.67 3.85 0.00; Mo 0.05 2.45 7.41; Mo 2.17 -1.17 -7.41; Mo -2.28 -1.17 -7.41; Mo -2.18 -1.41 7.41; Mo 2.27 -1.41 7.41; Mo -0.05 2.68 -7.41; Mo -4.51 -2.46 -6.49; Mo -4.41 -2.69 6.49; Mo -0.06 0.12 -8.32; Mo 0.05 -0.13 8.32; Mo 4.50 2.45 7.41; Mo 4.40 2.69 -7.41; Mo -2.18 3.73 8.33; Mo 2.17 -3.74 -8.33; Mo 2.28 3.73 8.33; Mo -2.29 -3.74 -8.32; Mo 4.40 0.12 -8.33; Mo -4.41 -0.13 8.32; Mo -0.06 -2.45 -9.23; Mo -2.18 1.16 9.23; Mo 2.28 1.16 9.23; Mo 2.17 1.41 -9.23; Mo -2.29 1.41 -9.23; Mo 0.05 -2.70 9.23; Mo 0.05 2.45 10.12; Mo 2.17 -1.17 -10.12; Mo -2.28 -1.17 -10.12; Mo -2.18 -1.41 10.12; Mo 2.28 -1.41 10.12; Mo -0.06 2.69 -10.12; Mo -4.51 -2.45 -9.23; Mo -4.41 -2.70 9.23; Mo -0.06 0.13 -11.05; Mo 0.05 -0.14 11.05; Mo 4.50 2.45 10.12; Mo 4.40 2.69 -10.12; Mo -2.18 3.72 11.05; Mo 2.17 -3.73 -11.05; Mo 2.28 3.72 11.05; Mo -2.29 -3.73 -11.05; Mo 4.40 0.13 -11.05; Mo -4.40 -0.14 11.05; Mo -0.06 -2.45 -11.99; Mo -2.18 1.16 12.00; Mo 2.28 1.16 12.00; Mo 2.17 1.41 -11.99; Mo -2.28 1.41 -11.99; Mo 0.05 -2.70 12.00; Mo 0.05 2.44 12.69; Mo 2.17 -1.16 -12.69; Mo -2.29 -1.16 -12.69; Mo -2.18 -1.42 12.69; Mo 2.28 -1.42 12.69; Mo -0.06 2.70 -12.69; Mo -4.51 -2.45 -11.99; Mo -4.41 -2.70 12.00; Mo 4.51 2.44 12.69; Mo 4.40 2.70 -12.69; Mo 0.00 0.00 -13.90; Mo 4.45 0.00 -13.90; Mo 2.22 3.86 -13.90; Mo 6.68 3.86 -13.90"}, "run_times": ["relaxations with the learned potential PET-MAD, which propose the guest's sites, 3 runs (120 to 128 atoms): 91 to 158 s each on 16 vCPUs (AMD EPYC, Intel Xeon).", "r²SCAN relaxation, 7 runs (120 to 129 atoms): 215 to 1,170 s each on 8 vCPUs (AMD EPYC, Intel Xeon).", "r²SCAN single point, with a search for lower electronic states, in the DFT code, 2 runs (128 atoms): 343 to 772 s each on 16 vCPUs (AMD EPYC).", "PBEsol stresses of the perfect crystal, for its lattice, in the DFT code (1 atoms): 5 s on 16 vCPUs (AMD EPYC).", "PBEsol single point, with a search for lower electronic states, in the DFT code, 5 runs (120 to 128 atoms): 23 to 33 s each on one H100.", "RPBE stresses of the perfect crystal, for its lattice, in the DFT code (1 atoms): 4 s on 16 vCPUs (AMD EPYC).", "RPBE single point, with a search for lower electronic states, in the DFT code, 5 runs (120 to 128 atoms): 15 to 32 s each on one H100.", "r²SCAN relaxation, in which at least one calculation stopped for want of memory, 6 runs: 443 to 2,671 s each on 8 vCPUs (AMD EPYC, Intel Xeon).", "r²SCAN relaxation, 7 runs (120 to 121 atoms): 298 to 546 s each on 16 vCPUs (AMD EPYC, AMD EPYC 9755, Intel Xeon).", "r²SCAN single point, with a search for lower electronic states, in the DFT code, 9 runs (120 to 121 atoms): 54 to 96 s each on one H100.", "r²SCAN relaxation, 3 runs (120 atoms): 15 to 19 s each on one H100.", "PBEsol single point, with a search for lower electronic states, in the DFT code, 2 runs (120 atoms): 303 to 1,434 s each on 16 vCPUs (AMD EPYC, Intel Xeon).", "RPBE single point, with a search for lower electronic states, in the DFT code, 2 runs (120 atoms): 314 to 385 s each on 16 vCPUs (AMD EPYC, Intel Xeon).", "r²SCAN relaxation (120 atoms): 13 s on one H200.", "r²SCAN single point, with a search for lower electronic states, in the DFT code (120 atoms): 84 s on one H200."]}